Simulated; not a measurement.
{"formula": "Fr2SiP2", "space_group": "Ibam", "property": "relaxed structure and formation energy", "method": {"name": "r²SCAN+rVV10", "program": "dft", "known_error": "On compounds with a large volume per atom in our tests, it missed measured formation enthalpies by 0.06 eV per atom and volumes by 1.7% on average."}, "notes": ["The values with spin–orbit coupling rest on a further run, with no atom moved. All the others leave it out.", "The hull is built from a list of measured and predicted phases of these elements, in the same method. Most of those were relaxed by a learned potential and then loosely by DFT, which in a few left the potential's cell as it was.", "Our list of phases has no other structure of this formula, so none was compared.", "Nearly all the compounds of Fr from which the hull is built are copies of like elements' compounds, so a missing competing phase is likelier than usual.", "Francium has no stable isotope, so this crystal is radioactive.", "The gap in r²SCAN+rVV10 is typically 20 to 30% too narrow, by our tests."], "structure": {"cell": {"a": 7.574, "b": 14.443, "c": 6.204}, "sites": [["Fr", "8j", 0.1664, 0.3492, 0], ["Si", "4a", 0, 0, 0.25], ["P", "8j", 0.1505, 0.0849, 0]], "relaxed_in": "r²SCAN+rVV10", "before_relaxation": {"source": "a guess, made by putting other elements into another crystal's structure, with its cell estimated from like compounds, by learned potentials and a fit to DFT's volumes", "space_group": "Ibam", "cell": {"a": 7.653, "b": 14.544, "c": 6.295}, "sites": [["Fr", "8j", 0.1676, 0.3519, 0], ["Si", "4a", 0, 0, 0.25], ["P", "8j", 0.1497, 0.0867, 0]]}}, "values": {"formation_energy_eV_per_atom": -0.583, "energy_above_hull_meV_per_atom": 0, "band_gap_eV": 1.4, "gap_is_direct": false, "least_direct_gap_eV": 1.94, "density_g_per_cm3": 5.25, "volume_Å3_per_atom": 33.94, "magnetic_order": "none", "formation_energy_with_spin_orbit_eV_per_atom": -0.588, "band_gap_with_spin_orbit_eV": 1.41, "least_direct_gap_with_spin_orbit_eV": 1.94, "dimensions_of_bonding": 3, "is_polar": false, "nearest_neighbours_Å": {"Si–P": 2.28, "Fr–P": 3.53}, "neighbours": {"Fr": "6 P at 3.53 to 4.02 Å, 2 Si at 3.68 Å and 2 Fr at 4.00 Å", "Si": "4 P at 2.28 Å [SiP₄ tetrahedron, angles 94 to 120°]", "P": "2 Si at 2.28 Å (86° apart) and 6 Fr at 3.53 to 4.02 Å"}, "shortest_distances_of_other_pairs_Å": {"Si–Si": 3.1}, "lowest_mixture_of_other_formulas": [{"formula": "Fr2P3", "space_group": "Fmmm", "share_of_atoms": 0.444, "formation_energy_eV_per_atom": -0.564, "structure_is_by_analogy": true}, {"formula": "Fr5SiP3", "space_group": "Pnma", "share_of_atoms": 0.4, "formation_energy_eV_per_atom": -0.496, "structure_is_by_analogy": true}, {"formula": "Si", "share_of_atoms": 0.156}], "energy_above_that_mixture_meV_per_atom": -134}, "notes_on_the_results": {"notes": ["DFT reaches this structure both by itself and after a learned potential has taken the relaxation's first steps. No distortion of lower symmetry was looked for, except any that an order of spins or orbitals brings, so the crystal may be unstable against one.", "Through its 4 P, Si shares edges with 2 Si. That count leaves out Fr.", "The formation energy is relative to bcc Fr (a calculated form, as the solid has never been made), diamond Si and black P (measured enthalpies usually start from red P or else from white P, which lies higher).", "The relaxed crystal is itself among the listed phases, one built by analogy with a form of Cs₂SiP₂.", "No moments survive from a start with parallel spins.", "The band gap is indirect, from the zone-boundary point k = (0, 1, 0) to a point near k = (0, 0.09, 0.44). The least direct gap lies at Γ. Here k is in the reciprocal axes of the conventional cell."]}, "run_times": {"relaxation_and_ground_state": ["The learned potential PET-MAD, first guess at the structure, which DFT may not use (10 atoms): 12 s on 4 vCPUs (AMD EPYC).", "r²SCAN+rVV10 single point, 4 runs (10 atoms): from 38 s (16 k-points) to 96 s (32 k-points, spin-polarised) on 4 vCPUs (Intel Xeon), summing to 4.6 min.", "r²SCAN+rVV10 relaxation, 3 runs (10 atoms): from 2.3 min (16 k-points, 4 steps) to 3.2 min (24 k-points, 11 steps) on 4 vCPUs (Intel Xeon), summing to 7.9 min.", "r²SCAN+rVV10 single point with band energies, 2 runs (10 atoms, 32 k-points): 18 s (bands at 61 k-points) and 18 s (bands at 47 k-points) on 16 vCPUs (Intel Xeon).", "r²SCAN+rVV10 single point with band energies (10 atoms, 32 k-points, bands at 25 k-points): 53 s on 4 vCPUs (Intel Xeon).", "r²SCAN+rVV10+SOC single point with band energies (10 atoms, 16 k-points, bands at 11 k-points): 58 s on 16 vCPUs (Intel Xeon).", "Together these used 80 vCPU-minutes."]}}